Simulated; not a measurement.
{"title": "Diffusion of He through NiAl, as an interstitial", "series": ["He in intermetallic compounds, between the sites", "Light impurities in NiAl, between the sites"], "method": "Plane-wave PAW DFT in VASP 6.6.1, in a neutral periodic cell of the ideal crystal, of fixed size, with no spin–orbit coupling. The supercells have no spin, though PBEsol tested the guest's main structures for a moment. The learned potentials PET-MAD-S 1.6 and PET-OMAD-S 1.0 proposed structures and shaped the optimiser's steps, and give none of the values. r²SCAN relaxed them with quicker settings: a coarse 2×2×2 k-mesh, a smearing of 0.2 eV, a cutoff of 400 eV, and softer PAW datasets, some with fewer semicore shells. Those also gave the guest's force constants, by central differences with the host held still. Its final energies are single points at 500 eV, with the recommended or harder datasets, on a 5×5×5 mesh in the coarse mesh's density (Harris's energy), extrapolated from a smearing of 0.1 eV to none. For those each structure was given any symmetry that it had within 0.1 Å, and stretched to those datasets' lattice, which was relaxed at 800 eV. r²SCAN+rVV10, PBEsol and RPBE gave single points at those structures on the coarse mesh, stretched to each one's own lattice (for r²SCAN+rVV10 only to first order, by the pressure), and take r²SCAN's correction for the mesh and its force constants. Each relaxed its own gases and elements.", "search": "Between them the potentials found 10 forms and tried 107 paths. r²SCAN's runs on those that could matter numbered 10 for single points, 4 for relaxations and 10 for searches for saddles. Each new saddle that converged was followed down to its ends. Twenty random cases were searched again, harder and from another seed but with the same potentials. They gave no path that was over 0.02 eV (1%) lower. The guest may push out a host atom that stays near, but the crystal has no other defect. In a real film, grain boundaries are often much faster than the lattice.", "definitions": "A migration barrier is the highest saddle of the lowest path found on which the guest can travel without end in those directions, over its lowest form. Directions are on the conventional cell's three axes. The diffusivity is a lone interstitial's, from harmonic transition-state theory for each hop found, summed over the crystal's network of them. It counts only the guest's own vibrations, and leaves out the host's, tunnelling, recrossing, expansion, melting and changes of phase. The theory fails where a barrier is under a few kT, and an error of 0.1 eV is 0.75 decades at 400 °C. The activation energy and D₀ are those of the tangent to ln D against 1/kT. The permeability is the interstitials' steady flux times a film's thickness, with 1 bar of each named gas on one side and no guest on the other. It assumes a dilute solution, surfaces in equilibrium with the gases, and that no compound of the guest forms, so under a reactive gas it's only a coefficient, to be scaled down to the guest's real activity. A relaxation volume is the defect's swelling of the crystal at a fixed shape: the rise in the cell's pressure times its volume, over the bulk modulus for an even scaling of the perfect crystal. A free crystal's can differ much where the crystal is anisotropic or its atoms shift under pressure, and a small one even in sign. The strain energy is roughly what the even swelling would release, and hasn't been taken off.", "known_errors": "We found no sound measurement for this sort of guest and host, so these values are unchecked. In tests, a still finer mesh moved barriers by up to 0.04 eV (3%) in eight cases, harder datasets at 600 eV by up to 0.01 eV (1%) in six, and a self-consistent density by as much in five. The fine mesh's own correction can be 0.2 eV (about 10%), so the path that the coarse one chose may not be quite the lowest. The cell's size wasn't tested. Relaxation volumes come from the coarse mesh, and were up to 12% off for five interstitials, and probably about 20% for copper's vacancy, though one doubtful test gave 50%. A hop that seemed to lie well under the highest had only one single point, which can miss its top.", "doubts": ["Some of these results are doubtful; see the notes after them."], "host": {"name": "NiAl", "structure": "CsCl type", "space_group": "Pm-3m (221)", "r²SCAN lattice constants, Å": [2.862, 2.862, 2.862], "r²SCAN bulk modulus, under a uniform stretch with no relaxation, GPa": 180, "supercell": "108 sites, about 12 Å or more from their images", "formation energy, eV per atom": {"r²SCAN": -0.69, "r²SCAN+rVV10": -0.69, "PBEsol": -0.68, "RPBE": -0.64}, "r²SCAN mean Bader charges, e": {"Ni": -1.88, "Al": 1.88}}, "traps": "In r²SCAN, the Al vacancy binds this guest by 3.04 eV. That vacancy isn't a plain one: when alone a host atom takes another element's site, and with the guest a host atom takes another element's site. In r²SCAN, the Ni vacancy binds this guest by 3.07 eV. With vacancies in equilibrium, r²SCAN has at most about 10^-14 of the guests as interstitials at 400 °C. So a measured diffusivity would be that much lower, unless the guest moves faster with vacancies, which wasn't calculated. Such traps lower the effective diffusivity, but not the steady permeation by interstitials.", "values": {"migration barrier in all three dimensions, eV": {"static": {"r²SCAN": 0.05, "r²SCAN+rVV10": 0.05, "PBEsol": 0.05, "RPBE": 0.05}, "with zero-point energies": {"r²SCAN": 0.01, "r²SCAN+rVV10": 0.01, "PBEsol": 0.03, "RPBE": 0.02}}, "agreement": "r²SCAN, r²SCAN+rVV10, PBEsol and RPBE put the lowest static barrier from 0.05 to 0.05 eV, a spread of 0% of r²SCAN's value.", "diffusivity": {"log₁₀ D, with D in m²/s": {"100 °C": {"r²SCAN": -7.3, "r²SCAN+rVV10": -7.3, "PBEsol": -7.3, "RPBE": -7.4}, "400 °C": {"r²SCAN": -7.1, "r²SCAN+rVV10": -7.1, "PBEsol": -7.1, "RPBE": -7.1}, "800 °C": {"r²SCAN": -7.0, "r²SCAN+rVV10": -7.0, "PBEsol": -7.0, "RPBE": -7.0}}, "activation energy at 400 °C, eV": {"r²SCAN": 0.04, "r²SCAN+rVV10": 0.04, "PBEsol": 0.04, "RPBE": 0.04}, "log₁₀ D₀ at 400 °C, with D₀ in m²/s": {"r²SCAN": -6.8, "r²SCAN+rVV10": -6.8, "PBEsol": -6.8, "RPBE": -6.8}}, "log₁₀ of the permeability, in atoms m⁻¹ s⁻¹": {"under He": {"100 °C": {"r²SCAN": -52.0, "r²SCAN+rVV10": -52.2, "PBEsol": -47.5, "RPBE": -49.4}, "400 °C": {"r²SCAN": -21.4, "r²SCAN+rVV10": -21.5, "PBEsol": -18.9, "RPBE": -19.9}, "800 °C": {"r²SCAN": -7.2, "r²SCAN+rVV10": -7.2, "PBEsol": -5.6, "RPBE": -6.2}}}}, "the lowest form, in r²SCAN": {"form": "The guest lies 1.1 Å from the nearest site, which is one of Ni.", "guest's nearest atoms' distances, Å": {"Ni": [1.65], "Al": [1.73]}, "guest's Bader charge, e": -0.18, "guest's Bader volume, Å³": 4.0, "quanta of the guest's vibrations, meV": [55, 55, 80], "relaxation volume, Å³": 10.3, "strain energy of the fixed cell, eV": 0.05, "atoms around the guest (x y z from it, Å)": "Ni 0.95 0.95 0.95; Al -1.00 -1.00 -1.00; Al -0.79 -0.79 2.11; Al 2.11 -0.79 -0.79; Al -0.79 2.11 -0.79; Ni 0.62 -2.34 0.62; Ni -2.34 0.62 0.62; Ni 0.62 0.62 -2.34; Al 2.07 -0.83 2.07; Al -0.83 2.07 2.07; Al 2.07 2.07 -0.83; Ni -2.20 -2.20 0.66; Ni 0.66 -2.20 -2.20; Ni -2.20 0.66 -2.20"}, "the highest saddle for travel in all three dimensions, in r²SCAN": {"on a hop in which": "the guest moves 1.2 Å", "form": "The guest lies 1.3 Å from the nearest site, which is one of Ni.", "guest's nearest atoms' distances, Å": {"Ni": [1.7, 1.96], "Al": [1.9, 2.21, 2.21]}, "guest's Bader charge, e": -0.2, "guest's Bader volume, Å³": 4.1, "quanta of the guest's vibrations across the path, meV": [56, 61], "relaxation volume, Å³": 9.9, "strain energy of the fixed cell, eV": 0.04, "atoms around the guest (x y z from it, Å)": "Ni -1.60 0.42 0.42; Al 0.23 -1.33 -1.33; Ni 1.90 0.34 0.34; Al 0.20 -1.23 1.82; Al 0.20 1.82 -1.23; Al 0.20 1.75 1.75; Ni -1.19 -2.58 0.28; Ni -1.19 0.28 -2.58; Ni 1.58 -2.54 0.28; Ni 1.58 0.28 -2.54; Al -2.66 -1.14 -1.14; Ni -1.24 0.29 3.11; Ni -1.24 3.11 0.29; Al -2.70 -1.18 1.74; Al -2.70 1.74 -1.18; Al 3.07 -1.15 -1.15"}, "path": {"about": "These hops can be repeated without end, with any steps between forms that differ by under 0.35 Å, which are taken to have no barrier and aren't listed. Energies here are r²SCAN's with the quicker settings, which can be 0.1 eV or more off, over form A, which is the lowest. A form with no energy wasn't fully relaxed in DFT, and its shape may be a learned potential's.", "forms": {"A": {"energy, eV": 0.0, "form": "The guest lies 1.1 Å from the nearest site, which is one of Ni.", "guest's nearest atoms' distances, Å": {"Ni": [1.65], "Al": [1.73]}}, "B": {"energy, eV": 0.05, "form": "The guest lies 1.43 Å from the nearest site, which is one of Ni.", "guest's nearest atoms' distances, Å": {"Ni": [1.77, 1.77], "Al": [2.18, 2.18, 2.18, 2.18]}}}, "hops": [{"from": "A", "to": "B", "in which": "the guest moves 1.2 Å", "top, eV": 0.07}, {"from": "B", "to": "A", "in which": "the guest moves 1.2 Å", "top, eV": 0.07}]}, "notes_on_the_results": {"doubts": ["With zero-point energies the barrier is under 2 kT at 400 °C, so the diffusivities are only rough."]}, "run_times": ["a perfect crystal, relaxed in r²SCAN in VASP, 4 runs (1 to 2 atoms): 49 to 99 s each on 32 vCPUs (AMD EPYC).", "a perfect crystal, relaxed in PBEsol in VASP, 3 runs (1 to 2 atoms): 27 to 43 s each on 32 vCPUs (AMD EPYC, Intel Xeon).", "a perfect crystal, relaxed in RPBE in VASP, 3 runs (1 to 2 atoms): 27 to 74 s each on 32 vCPUs (AMD EPYC, Intel Xeon).", "a perfect crystal, relaxed in r²SCAN+rVV10 in VASP, 3 runs (1 to 2 atoms): 52 to 110 s each on 32 vCPUs (AMD EPYC, Intel Xeon).", "a reference gas, relaxed in r²SCAN in VASP, with its vibrations (1 atoms): 48 s on 16 vCPUs (AMD EPYC).", "a reference gas, relaxed in PBEsol in VASP, with its vibrations (1 atoms): 33 s on 16 vCPUs (AMD EPYC).", "a reference gas, relaxed in RPBE in VASP, with its vibrations (1 atoms): 43 s on 16 vCPUs (AMD EPYC).", "a reference gas, relaxed in r²SCAN+rVV10 in VASP, with its vibrations (1 atoms): 65 s on 16 vCPUs (AMD EPYC).", "single points in r²SCAN and r²SCAN+rVV10 in VASP, with Bader charges by critic2, and r²SCAN's levels on the fine mesh, 6 runs (108 to 109 atoms): 1,374 to 4,587 s each on 32 vCPUs (AMD EPYC, Intel Xeon).", "a PBEsol single point in VASP, on the coarse mesh, 6 runs (108 to 109 atoms): 471 to 731 s each on 16 vCPUs (AMD EPYC, Intel Xeon).", "a RPBE single point in VASP, on the coarse mesh, 6 runs (108 to 109 atoms): 518 to 933 s each on 16 vCPUs (AMD EPYC, Intel Xeon).", "a search for forms and paths with the learned potential PET-MAD-S 1.6, which only proposes structures (109 atoms): 712 s on 8 vCPUs (Intel Xeon).", "a search for forms and paths with the learned potential PET-OMAD-S 1.0, which only proposes structures (109 atoms): 1,151 s on 8 vCPUs (Intel Xeon).", "the choice of the next runs, with any further paths from the learned potential PET-MAD-S 1.6, 9 runs: 2 to 101 s each on 4 vCPUs (AMD EPYC, Intel Xeon).", "a r²SCAN single point in VASP, to screen a proposed structure, 10 runs (109 atoms): 509 to 1,625 s each on 16 vCPUs (AMD EPYC, Intel Xeon).", "a r²SCAN relaxation in VASP, with the guest's force constants, 4 runs (109 atoms): 1,674 to 8,882 s each on 32 vCPUs (AMD EPYC, Intel Xeon).", "a r²SCAN search for a saddle in VASP, with the guest's force constants and a descent to its ends, 7 runs (109 atoms): 1,092 to 15,833 s each on 32 vCPUs (AMD EPYC, Intel Xeon).", "a r²SCAN search for a saddle in VASP, from an elastic band, with the guest's force constants and a descent to its ends, 3 runs (109 atoms): 7,087 to 12,146 s each on 32 vCPUs (AMD EPYC).", "PBEsol single points in VASP, with and without spin, 2 runs (109 atoms): 1,352 to 1,874 s each on 16 vCPUs (AMD EPYC)."]}